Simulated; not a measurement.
{"formula": "Cs4WF10", "space_group": "I4", "property": "band gap", "method": {"name": "HSE06, without phonons or spin–orbit coupling, but for the values that name the coupling", "program": "dft", "known_error": "We have no test on such crystals, and in our tests on other compounds of early transition metals HSE06 was usually wider than the measured gap, mostly an edge of absorption, by 0.4 to 1.0 eV."}, "notes": ["HSE06's band edges were sought on its k-mesh, at points where the ground state's bands lie at or near their edges, and where its own levels pointed to a narrower gap. So a place that symmetry doesn't fix is usually taken from those bands, and is only rough.", "The change that spin–orbit coupling makes to the gap is from HSE06 made self-consistent with it.", "Coordinates of k are in the reciprocal axes of the conventional cell."], "caution": "The crystal's structure or ground state is in some doubt; see the notes after the results.", "structure": {"cell": {"a": 10.073, "c": 6.849}, "sites": [["Cs", "8c", 0.1223, 0.3213, 0], ["W", "2a", 0, 0, 0.4252], ["F", "4b", 0, 0.5, 0.2489], ["F", "8c", 0.0666, 0.8524, 0.2684], ["F", "8c", 0.0578, 0.1522, 0.5767]], "relaxed_in": "r²SCAN", "starting_structure": "a guess, made by putting other elements into another crystal's structure, and relaxing or resizing it with learned potentials"}, "values": {"band_gap_eV": 3.85, "gap_type": "indirect, but nearly direct", "valence_top_at": "Γ", "conduction_bottom_at": "zone-boundary point k = (1, 0, 0)", "least_direct_gap_eV": 3.87, "least_direct_gap_at": "near k = (1, 0, 0.2)", "band_gap_with_spin_orbit_eV": 3.81, "least_direct_gap_with_spin_orbit_eV": 3.82}, "ground_state": {"method": "r²SCAN", "program": "dft", "energy_above_hull_meV_per_atom": 0, "band_gap_eV": 2.49, "band_gap_with_spin_orbit_eV": 2.46, "magnetic_order": "none"}, "notes_on_the_results": {"notes": ["The remaining notes are on the crystal's structure and ground state.", "The crystal's relaxation moved far from the starting structure."]}, "run_times": {"this_property": ["HSE06 single point with band energies, 2 runs (15 atoms): 34 s (3×3×3 k-mesh, bands at 2 k-points) and 53 s (45 k-points, bands at 4 k-points) on 16 vCPUs (Intel Xeon).", "HSE06+SOC single point with band energies (15 atoms, 3×3×3 k-mesh, bands at 2 k-points): 2.9 min on 32 vCPUs (Intel Xeon).", "Together these used 1.9 vCPU-hours."]}}